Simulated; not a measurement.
{"formula": "Cu3InCr8S16", "space_group": "R3m", "property": "Bader charges", "method": {"name": "r²SCAN, with Bader's analysis of the density", "program": "our DFT code", "known_error": "In our tests on over 100 crystals, our DFT code's and VASP's mean charges of an element differed by 0.01 e in the median, and by about 0.3 e at most, in perchlorates, where our DFT code's match a calculation with all the electrons."}, "notes": ["Sites are numbered by element in the order of the structure's list, and are given only where an element's atoms differ by 0.05 e or more.", "A Bader charge is not an oxidation state: in a salt it's usually smaller, and in an alloy it also counts how the atoms share the space.", "Our own script averages the atoms' charges, and gives any maximum of the density on a bond between two like atoms of a non-metal or metalloid to those atoms.", "Electrons between the atoms, as in an electride, count as an atom's unless the density has a maximum there.", "The remaining notes are on the crystal's structure and ground state.", "Without a U, r²SCAN can turn an insulating sulfide or selenide with moments into a metal, as r²SCAN did GaV₄S₈ in our tests, though most such metals had no gap in HSE06 either.", "r²SCAN can give a metal moments that are too large, or that the real one lacks, and can choose the wrong order."], "structure": {"cell": {"a": 7.056, "c": 34.474}, "sites": [["Cu", "3a", 0, 0, 0], ["Cu", "3a", 0, 0, 0.1246], ["Cu", "3a", 0, 0, 0.5004], ["In", "3a", 0, 0, 0.6254], ["Cr", "3a", 0, 0, 0.3149], ["Cr", "3a", 0, 0, 0.8112], ["Cr", "9b", 0.1635, 0.8365, 0.3978], ["Cr", "9b", 0.1636, 0.8364, 0.8929], ["S", "3a", 0, 0, 0.1902], ["S", "3a", 0, 0, 0.4347], ["S", "3a", 0, 0, 0.696], ["S", "3a", 0, 0, 0.9324], ["S", "9b", 0.1472, 0.8528, 0.2677], ["S", "9b", 0.1574, 0.8426, 0.7697], ["S", "9b", 0.1773, 0.8227, 0.0228], ["S", "9b", 0.1771, 0.8229, 0.5209]], "relaxed_in": "r²SCAN", "starting_structure": "a guess, made by putting other elements into another crystal's structure, and relaxing or resizing it with learned potentials"}, "values": {"mean_charges_e": {"Cu": 0.64, "In": 1.37, "Cr": 1.4, "S": -0.91}, "charges_of_unlike_sites_e": {"S1": -0.88, "S2": -0.89, "S3": -0.93, "S4": -0.93, "S5": -0.94, "S6": -0.87, "S7": -0.91, "S8": -0.9}, "mean_basin_volumes_Å3": {"Cu": 13.8, "In": 17.9, "Cr": 9.6, "S": 22.5}}, "ground_state": {"method": "r²SCAN", "program": "our DFT code", "energy_above_hull_meV_per_atom": 5, "magnetic_order": "ferromagnetic"}, "notes_on_the_results": {"notes": ["The remaining notes are on the crystal's structure and ground state.", "The ground state's Fermi level lies about 0.3 eV below a gap of about 0.3 eV, with 2 holes between them for every 28 atoms."]}, "run_times": {"this_property": ["Our DFT code, r²SCAN single point with Bader charges (28 atoms, 196 k-points, spin-polarised): 2.7 min on 16 vCPUs (AMD EPYC)."]}}